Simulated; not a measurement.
{"title": "O dissolved in CoTi, between its sites and at its vacancies", "series": ["Light impurities in CoTi, at Co vacancies", "Light impurities in CoTi, at Ti vacancies", "Light impurities in CoTi, between the sites", "O in intermetallic compounds, at vacancies", "O in intermetallic compounds, between the sites"], "method": "Plane-wave PAW DFT in VASP 6.6.1, in a neutral periodic cell of the ideal crystal, of fixed size, with no spin–orbit coupling. The supercells have no spin, though PBEsol tested the guest's main structures for a moment. The learned potentials PET-MAD-S 1.6 and PET-OMAD-S 1.0 proposed structures and shaped the optimiser's steps, and give none of the values. r²SCAN relaxed them with quicker settings: a coarse 2×2×2 k-mesh, a smearing of 0.2 eV, a cutoff of 400 eV, and softer PAW datasets, some with fewer semicore shells. Those also gave the guest's force constants, by central differences with the host held still. Its final energies are single points at 500 eV, with the recommended or harder datasets, on a 5×5×5 mesh in the coarse mesh's density (Harris's energy), extrapolated from a smearing of 0.1 eV to none. For those each structure was given any symmetry that it had within 0.1 Å, and stretched to those datasets' lattice, which was relaxed at 800 eV. r²SCAN+rVV10, PBEsol and RPBE gave single points at those structures on the coarse mesh, stretched to each one's own lattice (for r²SCAN+rVV10 only to first order, by the pressure), and take r²SCAN's correction for the mesh and its force constants. Each relaxed its own gases and elements.", "search": "Each potential relaxed the guest from starts all over the crystal and within 2.8 Å of each vacancy, and shook the lowest forms. Forms with a neighbour of another element in the vacancy, and the guest at that neighbour's site, were also sought. r²SCAN screened the unlike low ones by single points, and relaxed the likeliest. A lower form can be missed, and the guest meets no other defect or guest. Twenty random cases were searched again, harder and from another seed but with the same potentials. They gave no lower interstitial, and one trap that was 0.04 eV lower. ", "definitions": "A solution energy is that of putting one guest atom in the crystal, in the lowest form found, and is positive where that costs energy. It's static unless it has the zero-point energies, of the guest and the gas alone. At a vacancy the guest may take the empty site or lie beside it, and the removed atom joins its own pure element (hexagonal close-packed Co; hexagonal close-packed Ti), so those energies are lower in a crystal that is poor in that element, and the sites are not for one equilibrium. A binding energy is that gained when an interstitial guest meets a vacancy that is already there. A solubility is the guests per host atom in equilibrium with 1 bar of each named gas, for an ideal gas and guests that don't meet. Above about −2 it only says how far the guest's activity must fall for the solution to be dilute, and any compound that the guest forms with the host would cap it. Values at a temperature count the guest's own harmonic vibrations and its equivalent places, but not the host's vibrations, expansion, melting or changes of phase, which can be worth a decade or two. A relaxation volume is the defect's swelling of the crystal at a fixed shape: the rise in the cell's pressure times its volume, over the bulk modulus for an even scaling of the perfect crystal. A free crystal's can differ much where the crystal is anisotropic or its atoms shift under pressure, and a small one even in sign. The strain energy is roughly what the even swelling would release, and hasn't been taken off.", "known_errors": "We found no sound measurement for this sort of guest and host, so these values are unchecked. In tests, a still finer mesh moved solution and binding energies by up to 0.07 eV (6%) in eight cases, harder datasets at 600 eV by up to 0.04 eV (1%) in six, and a self-consistent density moved five solution energies by up to 0.03 eV (1%). Seventeen metals' vacancies were within 3% of a second program's. The fine mesh's own correction can be 0.6 eV (20 to 60%), so the other methods, which borrow it, aren't wholly independent. The cell's size wasn't tested. Relaxation volumes come from the coarse mesh, and were up to 12% off for five interstitials, and probably about 20% for copper's vacancy, though one doubtful test gave 50%.", "doubts": ["Some of these results are doubtful; see the notes after them."], "host": {"name": "CoTi", "structure": "CsCl type", "space_group": "Pm-3m (221)", "r²SCAN lattice constants, Å": [2.954, 2.954, 2.954], "r²SCAN bulk modulus, under a uniform stretch with no relaxation, GPa": 197, "supercell": "108 sites, about 13 Å or more from their images", "formation energy, eV per atom": {"r²SCAN": -0.28, "r²SCAN+rVV10": -0.28, "PBEsol": -0.41, "RPBE": -0.35}, "r²SCAN mean Bader charges, e": {"Co": -1.3, "Ti": 1.3}}, "forms": {"as an interstitial": {"solution energy, eV": {"from O₂ gas": {"static": {"r²SCAN": -4.38, "r²SCAN+rVV10": -4.47, "PBEsol": -4.03, "RPBE": -3.38}, "with zero-point energies": {"r²SCAN": -4.34, "r²SCAN+rVV10": -4.43, "PBEsol": -3.98, "RPBE": -3.34}}, "from H₂O, leaving H₂": {"static": {"r²SCAN": -1.89, "r²SCAN+rVV10": -1.98, "PBEsol": -1.39, "RPBE": -1.02}, "with zero-point energies": {"r²SCAN": -2.11, "r²SCAN+rVV10": -2.19, "PBEsol": -1.6, "RPBE": -1.22}}}, "agreement": "r²SCAN, r²SCAN+rVV10, PBEsol and RPBE put the static solution energy from O₂ gas from -4.47 to -3.38 eV, a spread of 25% of r²SCAN's value.", "log₁₀ of the solubility in this form": {"under O₂": {"100 °C": {"r²SCAN": 55.3, "r²SCAN+rVV10": 56.1, "PBEsol": 49.4, "RPBE": 40.7}, "400 °C": {"r²SCAN": 29.2, "r²SCAN+rVV10": 29.7, "PBEsol": 25.5, "RPBE": 20.6}, "800 °C": {"r²SCAN": 17.2, "r²SCAN+rVV10": 17.5, "PBEsol": 14.6, "RPBE": 11.6}}, "under H₂O and H₂": {"100 °C": {"r²SCAN": 27.0, "r²SCAN+rVV10": 27.8, "PBEsol": 19.1, "RPBE": 14.0}, "400 °C": {"r²SCAN": 14.7, "r²SCAN+rVV10": 15.1, "PBEsol": 9.8, "RPBE": 6.9}, "800 °C": {"r²SCAN": 9.1, "r²SCAN+rVV10": 9.4, "PBEsol": 5.9, "RPBE": 4.1}}}, "r²SCAN's lowest form": {"form": "The guest lies 1.48 Å from the nearest site, which is one of Co.", "guest's nearest atoms' distances, Å": {"Co": [1.93, 1.93], "Ti": [2.05, 2.05, 2.05, 2.05]}, "guest's Bader charge, e": -1.33, "guest's Bader volume, Å³": 8.5, "quanta of the guest's vibrations, meV": [60, 60, 60], "relaxation volume, Å³": 9.4, "strain energy of the fixed cell, eV": 0.04, "atoms around the guest (x y z from it, Å)": "Co 0.00 -1.93 0.00; Co 0.00 1.93 0.00; Ti -1.45 0.00 1.45; Ti 1.45 0.00 -1.45; Ti 1.45 0.00 1.45; Ti -1.45 0.00 -1.45; Co 0.00 1.48 3.03; Co -3.03 1.48 0.00; Co 0.00 -1.48 3.03; Co -3.03 -1.48 0.00; Co 3.03 1.48 0.00; Co 0.00 1.48 -3.03; Co 3.03 -1.48 0.00; Co 0.00 -1.48 -3.03"}, "other low forms": [{"static energy over that form, eV": {"r²SCAN": 0.03, "r²SCAN+rVV10": 0.06, "PBEsol": 0.25, "RPBE": 0.25}, "in r²SCAN": {"form": "The guest lies 1.47 Å from the nearest site, which is one of Co.", "guest's nearest atoms' distances, Å": {"Co": [1.93, 1.94], "Ti": [2.05, 2.05, 2.05, 2.05]}, "guest's Bader charge, e": -1.33, "guest's Bader volume, Å³": 8.5, "quanta of the guest's vibrations, meV": [61, 61, 61], "relaxation volume, Å³": 10.9, "strain energy of the fixed cell, eV": 0.05, "atoms around the guest (x y z from it, Å)": "Co 0.01 -0.01 -1.93; Co 0.13 -0.11 1.93; Ti 1.45 -1.45 0.05; Ti -1.47 -1.43 0.00; Ti -1.45 1.45 -0.03; Ti 1.42 1.48 0.01; Co 3.00 0.02 -1.47; Co -0.02 -3.00 -1.50; Co 0.05 -2.97 1.57; Co 2.96 -0.03 1.60; Co -3.10 -0.02 1.36; Co 0.02 3.11 1.38; Co 0.02 3.05 -1.51; Co -3.05 -0.02 -1.50"}}, {"static energy over that form, eV": {"r²SCAN": 0.02, "r²SCAN+rVV10": 0.05, "PBEsol": 0.26, "RPBE": 0.26}, "in r²SCAN": {"form": "The guest lies 1.48 Å from the nearest site, which is one of Co.", "guest's nearest atoms' distances, Å": {"Co": [1.94, 1.94], "Ti": [2.03, 2.03, 2.05, 2.06]}, "guest's Bader charge, e": -1.33, "guest's Bader volume, Å³": 8.5, "quanta of the guest's vibrations, meV": [58, 59, 64], "relaxation volume, Å³": 11.6, "strain energy of the fixed cell, eV": 0.06, "atoms around the guest (x y z from it, Å)": "Co 0.06 1.94 0.09; Co 0.03 -1.94 -0.08; Ti 1.44 0.00 -1.42; Ti -1.46 -0.01 1.41; Ti 1.42 0.00 1.49; Ti -1.44 0.00 -1.47; Co 2.93 1.56 0.16; Co 2.96 -1.57 0.03; Co 0.11 -1.36 -3.06; Co -3.01 -1.48 -0.10; Co -0.07 1.43 3.06; Co -3.04 1.48 -0.10; Co 0.01 1.51 -3.03; Co -0.03 -1.47 3.06"}}]}, "at the Co vacancy": {"lone vacancy's formation energy, eV": {"r²SCAN": 0.8, "r²SCAN+rVV10": 0.88, "PBEsol": 1.18, "RPBE": 1.04}, "solution energy, with the making of the vacancy, eV": {"from O₂ gas": {"static": {"r²SCAN": -4.21, "r²SCAN+rVV10": -4.25, "PBEsol": -3.58, "RPBE": -3.1}, "with zero-point energies": {"r²SCAN": -4.17, "r²SCAN+rVV10": -4.21, "PBEsol": -3.54, "RPBE": -3.05}}, "from H₂O, leaving H₂": {"static": {"r²SCAN": -1.72, "r²SCAN+rVV10": -1.76, "PBEsol": -0.95, "RPBE": -0.73}, "with zero-point energies": {"r²SCAN": -1.94, "r²SCAN+rVV10": -1.97, "PBEsol": -1.15, "RPBE": -0.93}}}, "binding energy, eV": {"static": {"r²SCAN": 0.63, "r²SCAN+rVV10": 0.67, "PBEsol": 0.74, "RPBE": 0.75}, "with zero-point energies": {"r²SCAN": 0.63, "r²SCAN+rVV10": 0.67, "PBEsol": 0.74, "RPBE": 0.75}}, "agreement": "r²SCAN, r²SCAN+rVV10, PBEsol and RPBE put the static binding energy from 0.63 to 0.75 eV, a spread of 19% of r²SCAN's value.", "in r²SCAN": {"form": "The guest lies 1.46 Å from the nearest site, which is one of Co. Site with no atom of its own within 0.7 Å: Co (1.5 Å from the guest).", "guest's nearest atoms' distances, Å": {"Co": [1.89], "Ti": [2.02, 2.02, 2.02, 2.02]}, "guest's Bader charge, e": -1.32, "guest's Bader volume, Å³": 9.8, "quanta of the guest's vibrations, meV": [57, 65, 65], "relaxation volume, Å³": 3.6, "strain energy of the fixed cell, eV": 0.01, "atoms around the guest (x y z from it, Å)": "Co -1.89 0.00 0.00; Ti 0.02 1.43 1.43; Ti 0.02 -1.43 -1.43; Ti 0.02 -1.43 1.43; Ti 0.02 1.43 -1.43; Co -1.50 0.00 -3.03; Co -1.50 3.03 0.00; Co -1.50 0.00 3.03; Co -1.50 -3.03 0.00; Co 1.51 0.00 3.03; Co 1.51 -3.03 0.00; Co 1.51 0.00 -3.03; Co 1.51 3.03 0.00"}}, "at the Ti vacancy": {"lone vacancy's formation energy, eV": {"r²SCAN": 1.05, "r²SCAN+rVV10": 1.18, "PBEsol": 1.6, "RPBE": 1.43}, "solution energy, with the making of the vacancy, eV": {"from O₂ gas": {"static": {"r²SCAN": -3.87, "r²SCAN+rVV10": -3.87, "PBEsol": -3.14, "RPBE": -2.65}, "with zero-point energies": {"r²SCAN": -3.83, "r²SCAN+rVV10": -3.83, "PBEsol": -3.1, "RPBE": -2.61}}, "from H₂O, leaving H₂": {"static": {"r²SCAN": -1.38, "r²SCAN+rVV10": -1.38, "PBEsol": -0.5, "RPBE": -0.28}, "with zero-point energies": {"r²SCAN": -1.6, "r²SCAN+rVV10": -1.6, "PBEsol": -0.71, "RPBE": -0.48}}}, "binding energy, eV": {"static": {"r²SCAN": 0.54, "r²SCAN+rVV10": 0.59, "PBEsol": 0.71, "RPBE": 0.7}, "with zero-point energies": {"r²SCAN": 0.54, "r²SCAN+rVV10": 0.59, "PBEsol": 0.71, "RPBE": 0.7}}, "agreement": "r²SCAN, r²SCAN+rVV10, PBEsol and RPBE put the static binding energy from 0.54 to 0.71 eV, a spread of 31% of r²SCAN's value.", "the lone vacancy, in r²SCAN": "Its lowest form found isn't the plain one. Site with no atom of its own within 0.7 Å: Co (2.6 Å from the emptied site). An atom of Co (0.1 Å from the emptied site) stands on a site of Ti.", "in r²SCAN": {"form": "The guest lies 1.4 Å from the nearest site, which is one of Co. Site with no atom of its own within 0.7 Å: Co (1.4 Å from the guest). An atom of Co (3.6 Å from the guest) stands on a site of Ti.", "guest's nearest atoms' distances, Å": {"Co": [1.9], "Ti": [2.01, 2.01, 2.04, 2.04]}, "guest's Bader charge, e": -1.32, "guest's Bader volume, Å³": 9.8, "quanta of the guest's vibrations, meV": [55, 60, 67], "relaxation volume, Å³": -0.5, "strain energy of the fixed cell, eV": 0.0, "atoms around the guest (x y z from it, Å)": "Co 1.90 0.00 0.00; Ti -0.07 1.42 1.42; Ti -0.33 -1.41 -1.41; Ti 0.06 -1.41 1.48; Ti 0.06 1.48 -1.41; Co -1.31 -3.03 0.19; Co -1.31 0.19 -3.03; Co 1.55 -2.95 0.05; Co 1.55 0.05 -2.95; Co -1.46 0.03 3.04; Co -1.46 3.04 0.03; Co 1.51 -0.03 3.02; Co 1.51 3.02 -0.03; Ti -2.87 -1.41 1.18; Ti -2.87 1.18 -1.41"}}}, "notes_on_the_results": {"doubts": ["With spin, both r²SCAN and PBEsol make this crystal ferromagnetic, which may well be an error of theirs. These runs leave that out.", "With the Ti vacancy alone the whole cell distorts (its far half by 0.10 Å), so its energy may depend much on the cell's size."]}, "run_times": ["a perfect crystal, relaxed in r²SCAN in VASP, 4 runs (2 atoms): 70 to 251 s each on 32 vCPUs (AMD EPYC).", "a perfect crystal, relaxed in PBEsol in VASP, 3 runs (2 atoms): 37 to 151 s each on 32 vCPUs (AMD EPYC, Intel Xeon).", "a perfect crystal, relaxed in RPBE in VASP, 3 runs (2 atoms): 44 to 172 s each on 32 vCPUs (AMD EPYC, Intel Xeon).", "a perfect crystal, relaxed in r²SCAN+rVV10 in VASP, 3 runs (2 atoms): 136 to 262 s each on 32 vCPUs (AMD EPYC).", "a reference gas, relaxed in r²SCAN in VASP, with its vibrations, 3 runs (2 to 3 atoms): 197 to 478 s each on 16 vCPUs (AMD EPYC).", "a reference gas, relaxed in PBEsol in VASP, with its vibrations, 3 runs (2 to 3 atoms): 195 to 297 s each on 16 vCPUs (AMD EPYC, Intel Xeon).", "a reference gas, relaxed in RPBE in VASP, with its vibrations, 3 runs (2 to 3 atoms): 90 to 297 s each on 16 vCPUs (AMD EPYC, Intel Xeon).", "a reference gas, relaxed in r²SCAN+rVV10 in VASP, with its vibrations, 3 runs (2 to 3 atoms): 550 to 1,077 s each on 16 vCPUs (AMD EPYC).", "single points in r²SCAN and r²SCAN+rVV10 in VASP, with Bader charges by critic2, and r²SCAN's levels on the fine mesh, 10 runs (107 to 109 atoms): 4,336 to 14,046 s each on 32 vCPUs (AMD EPYC, Intel Xeon).", "a PBEsol single point in VASP, on the coarse mesh, 10 runs (107 to 109 atoms): 1,442 to 2,797 s each on 16 vCPUs (AMD EPYC, Intel Xeon).", "a RPBE single point in VASP, on the coarse mesh, 10 runs (107 to 109 atoms): 1,286 to 2,313 s each on 16 vCPUs (AMD EPYC, Intel Xeon).", "a search for forms and paths with the learned potential PET-MAD-S 1.6, which only proposes structures (109 atoms): 4,306 s on 8 vCPUs (AMD EPYC).", "a search for forms and paths with the learned potential PET-OMAD-S 1.0, which only proposes structures (109 atoms): 1,132 s on 8 vCPUs (AMD EPYC).", "the choice of the next runs, with any further paths from the learned potential PET-MAD-S 1.6, 10 runs: 5 to 290 s each on 4 vCPUs (AMD EPYC, Intel Xeon).", "a r²SCAN single point in VASP, to screen a proposed structure, 99 runs (107 to 109 atoms): 1,127 to 4,599 s each on 16 vCPUs (AMD EPYC, Intel Xeon).", "a r²SCAN relaxation in VASP, with the guest's force constants, 6 runs (108 to 109 atoms): 5,741 to 22,329 s each on 32 vCPUs (AMD EPYC, Intel Xeon).", "a r²SCAN search for a saddle in VASP, with the guest's force constants and a descent to its ends, 3 runs (109 atoms): 8,550 to 46,210 s each on 32 vCPUs (AMD EPYC, Intel Xeon).", "a r²SCAN search for a saddle in VASP, from an elastic band, with the guest's force constants and a descent to its ends (109 atoms): 15,379 s on 32 vCPUs (AMD EPYC).", "PBEsol single points in VASP, with and without spin, 4 runs (108 to 109 atoms): 3,582 to 6,496 s each on 16 vCPUs (AMD EPYC, Intel Xeon).", "a search for single sites' forms with the learned potential PET-MAD-S 1.6, which only proposes structures, 2 runs (107 atoms): 368 to 523 s each on 4 vCPUs (AMD EPYC).", "a search for single sites' forms with the learned potential PET-OMat-S 1.0, which only proposes structures, 2 runs (107 atoms): 282 to 311 s each on 4 vCPUs (AMD EPYC).", "a r²SCAN relaxation in VASP, 3 runs (107 atoms): 1,769 to 8,764 s each on 32 vCPUs (Intel Xeon).", "a search for the guest's forms at a vacancy with the learned potential PET-MAD-S 1.6, which only proposes structures, 4 runs (108 atoms): 193 to 373 s each on 8 vCPUs (AMD EPYC, Intel Xeon).", "a search for the guest's forms at a vacancy with the learned potential PET-OMAD-S 1.0, which only proposes structures, 2 runs (108 atoms): 186 to 238 s each on 8 vCPUs (AMD EPYC)."]}